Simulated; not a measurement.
{"material": "Cmcm VB(111) on R3m KBrO₃(11-20)", "family": "metals on semiconductors and insulators", "design": {"substrate": "KBrO3", "film": "VB", "fit": 1}, "method": "One abrupt interface between two stoichiometric slabs in vacuum, at 0 K, with the film strained to the substrate. Indices are on the axes of each space group's standard setting. Each crystal was relaxed beforehand in r²SCAN+rVV10 in VASP. The learned potential PET-MAD ranked its faces and endings, and with D3 chose the arrangement, and but for magnetic metals and some other magnets set the film's thinning and inner displacements and each slab's far face, which DFT holds as they are. r²SCAN+rVV10 in our DFT code (PAW, 480 eV, dipole correction) relaxed up to 6 Å on each side of the interface, and the same atoms of each slab alone, for up to three pairs of endings. The values are those of the pair with the highest work of separation less the cost of its two cuts, which is the potential's less what the bare slabs gain in DFT. Band edges are those of the unstrained bulk crystals in HSE06, plus any spin–orbit shift from r²SCAN in VASP, lined up by the atoms' potentials in each slab's middle, and followed to the interface along any field there.", "check_against_measurements": {"summary": "The barriers were compared with published measurements on 249 pairs, whatever face was measured and with a pair's two barriers related by its measured gap, and were 0.45 eV off for electrons and 0.53 for holes (root mean square), with the largest misses on wide gaps. Their differences between two substrates under one metal beat predicting none, though for electrons only narrowly without the gaps of over 5 eV, but those between two metals on one substrate didn't: they were 0.44 eV off against 0.38, though 70% of those measured at 0.2 eV or more had the right sign. The works were compared with those of 62 pairs, mostly from liquid drops on ceramics or glass and then raised by 28% (the median by which the solid metals' calculated surface energies exceed their liquids' measured surface tensions), and were 0.76 J/m² too high on average, most of all on nitrides, SiC and diamond, and their differences were worse than predicting none (1.04 against 0.54 J/m²). The dipole is unchecked. Where two metals' barriers were calculated to differ by 0.65 eV or more, the measured difference was typically a third of that, so a ranking of metals is the calculation's, and may not hold in real contacts. The 25 electron barriers that were calculated at 0.6 eV or less, with 1.5 eV or more for holes, were 0.5 eV too low on average. About a fifth of the library was added after this comparison: most of its magnets, ordered alloys and semimetals, every crystal of over 24 atoms, and those with Pr, Nd or a noble gas. Eleven electron barriers with those metals, seven of them Cr's, were then 0.77 eV off, or 0.43 without Cr on BN, which was 2.2 eV too low. Three more were stopped unfinished.", "properties": {"electron barrier": {"bar": "missed, with an error in a change of substrate of 0.63 eV, against a bar of 0.40 and 1.31 for predicting no change", "least_change_taken_as_resolved": "0.65 eV"}, "hole barrier": {"bar": "missed, with an error in a change of substrate of 0.80 eV, against a bar of 0.40 and 1.71 for predicting no change", "least_change_taken_as_resolved": "0.8 eV"}}, "failed": {"a barrier's change between two metals on one substrate": "an error of 0.44 eV, against a bar of 0.40 and 0.38 for predicting no change", "work of separation": "an error in a change of 1.04 J/m², against a bar of 0.45 and 0.54 for predicting no change"}}, "known_limit": "Against measurements of liquid metals on crystals with a gap, this method's works of separation did worse than predicting no change. They are those of ideal, clean faces, and can be many times the measured ones, above all on diamond, SiC and nitrides.", "warnings": ["Nothing tests how far the two crystals would react in time, or whether this interface could be grown. Other faces, endings or oxygen contents can give very different values."], "caution": "Some of these results are doubtful; see the notes after them.", "substrate": {"formula": "KBrO3", "space_group": "R3m", "lattice_lengths_A": [5.903, 5.903, 7.981], "face": "(11-20)", "cells_in_the_ending": 1, "outer_planes_before_relaxing": "O, KBrO at 1.3 Å, O at 2.6 Å, O at 3.0 Å", "on_the_relaxed_bare_face": "each element's outermost atom lies at a depth of 0.0 Å for O, 0.9 Å for Br and 1.2 Å for K", "hse06_gap_eV": 4.78, "r2scan_rvv10_gap_without_spin_orbit_coupling_eV": 3.89, "spin_orbit_coupling_included": true, "bare_ionisation_energy_eV": 7.2, "bare_electron_affinity_eV": 2.42}, "film": {"formula": "VB", "space_group": "Cmcm", "lattice_lengths_A": [3.031, 7.999, 2.955], "face": "(111)", "cells_in_the_ending": 1, "outer_planes_before_relaxing": "VB, VB at 0.7 Å, VB at 2.1 Å, VB at 2.7 Å", "on_the_relaxed_bare_face": "each element's outermost atom lies at a depth of 0.0 Å for B and 0.2 Å for V", "note": "The lattice lengths are the unstrained crystal's, and the bare levels the strained film's.", "bare_work_function_eV": 4.76}, "fit": "3 cells of VB(111) on 2 of KBrO₃(11-20), with [1-10] along [1-10-1], in 54.4 Å² and 142 atoms; the film is strained by +2.6% and +1.0% in the plane and −0.4% along its normal", "values": {"electron_barrier_eV": 1.7, "hole_barrier_eV": 3.08, "work_of_separation_J_per_m2": 5.36, "shortest_distance_across_A": 1.4, "interface_dipole_eV": 0.65}, "standard_errors": {}, "definitions": {"electron_barrier_eV": "The substrate's conduction edge less the Fermi level.", "hole_barrier_eV": "The Fermi level less the substrate's valence edge.", "work_of_separation_J_per_m2": "The energy to part the interface into two relaxed slabs, with the film still strained.", "shortest_distance_across_A": "The shortest distance between an atom of the substrate and one of the film.", "interface_dipole_eV": "How far joining raises the film's levels against the substrate's, from where a common vacuum level puts them."}, "search": ["the learned potential PET-MAD, with D3's dispersion, relaxed 32 placings, and has a work of separation of 5.59 J/m² for this one", "KBrO₃ ends, before relaxing and in one cell of its face, in O, KBrO at 1.3 Å, O at 2.6 Å, O at 3.0 Å", "VB ends, before relaxing and in one cell of its face, in VB, VB at 0.7 Å, VB at 2.1 Å, VB at 2.7 Å"], "other_endings": [], "bonding": "shortest distance across 1.40 Å (B–O, the film's atom first); contacts within 1.17 times their covalent radii and 0.7 Å of both atoms' shortest: B–O 7.4 per nm² at 1.40–1.43 Å, V–O 14.7 per nm² at 1.91–2.06 Å, V–Br 1.8 per nm² at 2.57 Å", "structure": {"cell_A": [[4.324, 0.0, 0.0], [1.174, 12.583, 0.0], [0.0, 0.0, 46.08]], "symbols": "O K Br O O O K Br O O O K Br O O O K Br O O O K Br O O O K Br O O O K Br O O O K Br O O O K Br O O O K Br O O O K Br O O O K Br O O O K Br O O O K Br O O B V V B B V V B B V V B B V V B B V V B B V V B B V V B B V V B B V V B B V V B B V V B B V V B B V V B B V V B B V V B B V V B B V V B B V V B", "substrate_atoms": 70, "positions_from_the_learned_potential_A": [[2.73, 4.87, 6.72], [4.84, 6.28, 7.9], [2.55, 3.47, 7.6], [4.06, 2.8, 7.72], [2.23, 4.04, 9.13], [1.99, 1.01, 9.44], [4.5, 3.01, 10.7], [2.72, 6.27, 10.74], [4.34, 5.88, 10.75], [1.96, 0.98, 12.07], [2.26, 4.13, 12.39], [4.8, 6.15, 13.7], [2.42, 3.1, 13.7], [4.05, 2.72, 13.7], [2.26, 4.13, 15.02], [1.96, 0.98, 15.34], [4.5, 3.0, 16.65], [2.72, 6.25, 16.65], [4.35, 5.87, 16.65], [1.96, 0.98, 17.97], [2.26, 4.13, 18.29], [4.8, 6.15, 19.61], [2.42, 3.1, 19.61], [4.05, 2.72, 19.61], [2.26, 4.13, 20.92], [1.96, 0.98, 21.24], [4.5, 3.04, 22.42], [2.65, 6.39, 22.65], [4.24, 5.88, 22.72], [2.22, 1.35, 23.79], [2.52, 4.98, 25.91], [4.66, 6.54, 25.44], [2.37, 3.25, 26.28], [1.31, 1.06, 27.61], [4.63, 5.22, 27.72], [3.32, 11.16, 6.72], [5.42, 12.57, 7.9], [3.13, 9.76, 7.6], [4.65, 9.09, 7.72], [2.82, 10.34, 9.13], [2.58, 7.3, 9.44], [5.09, 9.3, 10.7], [3.31, 12.56, 10.74], [4.93, 12.17, 10.75], [2.55, 7.27, 12.07], [2.84, 10.42, 12.39], [5.39, 12.44, 13.7], [3.01, 9.4, 13.7], [4.64, 9.02, 13.7], [2.84, 10.42, 15.02], [2.55, 7.27, 15.34], [5.09, 9.29, 16.65], [3.3, 12.54, 16.65], [4.93, 12.16, 16.65], [2.55, 7.27, 17.97], [2.84, 10.42, 18.29], [5.39, 12.44, 19.61], [3.01, 9.4, 19.61], [4.64, 9.02, 19.61], [2.84, 10.42, 20.92], [2.55, 7.27, 21.24], [5.07, 9.5, 22.56], [2.25, 0.13, 22.64], [5.04, 12.31, 22.54], [2.55, 7.57, 23.84], [3.44, 10.95, 24.91], [0.15, 0.01, 25.29], [3.49, 9.87, 26.38], [1.14, 8.07, 27.64], [4.51, 12.38, 27.63], [1.06, 4.63, 39.36], [1.01, 2.43, 39.14], [3.26, 4.09, 38.79], [3.11, 1.81, 38.78], [2.22, 2.66, 37.38], [1.03, 4.59, 37.18], [4.34, 2.08, 36.81], [3.16, 4.0, 36.62], [2.24, 4.85, 35.34], [2.11, 2.58, 35.17], [4.36, 4.27, 34.77], [4.24, 2.0, 34.59], [3.31, 2.84, 33.31], [2.14, 4.77, 33.15], [1.11, 2.25, 32.73], [4.26, 4.18, 32.58], [3.33, 5.03, 31.31], [3.2, 2.77, 31.11], [1.12, 4.44, 30.75], [1.01, 2.19, 30.52], [4.39, 3.03, 29.27], [3.26, 5.0, 29.12], [2.17, 2.51, 28.68], [1.03, 4.35, 28.56], [2.11, 0.44, 39.36], [3.24, 10.82, 39.14], [5.48, 12.48, 38.79], [1.01, 10.2, 38.78], [4.44, 11.05, 37.38], [2.08, 0.4, 37.18], [2.24, 10.47, 36.81], [5.39, 12.39, 36.62], [3.29, 0.66, 35.34], [4.34, 10.97, 35.17], [1.09, 0.07, 34.77], [2.14, 10.39, 34.59], [1.21, 11.23, 33.31], [3.19, 0.57, 33.13], [3.33, 10.65, 32.72], [2.16, 12.57, 32.54], [4.38, 0.84, 31.27], [1.12, 11.15, 31.07], [2.18, 0.25, 30.67], [3.25, 10.56, 30.51], [2.36, 11.38, 29.24], [4.29, 0.8, 29.06], [4.39, 10.76, 28.65], [2.16, 0.19, 28.32], [4.33, 8.83, 39.36], [4.29, 6.62, 39.14], [2.21, 8.29, 38.79], [2.06, 6.0, 38.78], [1.17, 6.86, 37.38], [4.31, 8.78, 37.18], [3.29, 6.27, 36.81], [2.11, 8.2, 36.62], [1.19, 9.04, 35.34], [1.06, 6.78, 35.17], [3.31, 8.46, 34.77], [3.19, 6.19, 34.59], [2.26, 7.03, 33.31], [1.1, 8.97, 33.14], [4.38, 6.45, 32.75], [3.22, 8.38, 32.56], [2.29, 9.22, 31.27], [2.17, 6.96, 31.12], [4.42, 8.64, 30.72], [4.28, 6.37, 30.58], [3.39, 7.25, 29.3], [2.2, 9.13, 29.03], [1.19, 6.56, 28.81], [4.38, 8.51, 28.51]], "relaxed_positions_A": [[2.73, 4.87, 6.72], [4.84, 6.28, 7.9], [2.55, 3.47, 7.6], [4.06, 2.8, 7.72], [2.23, 4.04, 9.13], [1.99, 1.01, 9.44], [4.5, 3.01, 10.7], [2.72, 6.27, 10.74], [4.34, 5.88, 10.75], [1.96, 0.98, 12.07], [2.26, 4.13, 12.39], [4.8, 6.15, 13.7], [2.42, 3.1, 13.7], [4.05, 2.72, 13.7], [2.26, 4.13, 15.02], [1.96, 0.98, 15.34], [4.5, 3.0, 16.65], [2.72, 6.25, 16.65], [4.35, 5.87, 16.65], [1.96, 0.98, 17.97], [2.26, 4.13, 18.29], [4.8, 6.15, 19.61], [2.42, 3.1, 19.61], [4.05, 2.72, 19.61], [2.26, 4.13, 20.92], [1.96, 0.98, 21.24], [4.48, 2.98, 22.53], [2.7, 6.34, 22.61], [4.3, 5.87, 22.62], [2.2, 1.23, 23.8], [2.59, 4.77, 25.47], [4.73, 6.44, 25.38], [2.32, 3.14, 26.12], [1.29, 1.05, 27.55], [4.66, 5.24, 27.66], [3.32, 11.16, 6.72], [5.42, 12.57, 7.9], [3.13, 9.76, 7.6], [4.65, 9.09, 7.72], [2.82, 10.34, 9.13], [2.58, 7.3, 9.44], [5.09, 9.3, 10.7], [3.31, 12.56, 10.74], [4.93, 12.17, 10.75], [2.55, 7.27, 12.07], [2.84, 10.42, 12.39], [5.39, 12.44, 13.7], [3.01, 9.4, 13.7], [4.64, 9.02, 13.7], [2.84, 10.42, 15.02], [2.55, 7.27, 15.34], [5.09, 9.29, 16.65], [3.3, 12.54, 16.65], [4.93, 12.16, 16.65], [2.55, 7.27, 17.97], [2.84, 10.42, 18.29], [5.39, 12.44, 19.61], [3.01, 9.4, 19.61], [4.64, 9.02, 19.61], [2.84, 10.42, 20.92], [2.55, 7.27, 21.24], [5.16, 9.48, 22.71], [2.26, 0.07, 22.6], [5.06, 12.31, 22.47], [2.6, 7.47, 23.84], [3.44, 10.79, 24.51], [0.16, -0.16, 25.25], [3.46, 9.86, 26.11], [1.11, 8.15, 27.64], [4.49, 12.39, 27.62], [1.03, 4.69, 39.35], [0.98, 2.48, 39.13], [3.22, 4.15, 38.78], [3.07, 1.86, 38.77], [2.19, 2.71, 37.37], [1.0, 4.64, 37.18], [4.3, 2.13, 36.81], [3.13, 4.06, 36.62], [2.2, 4.9, 35.33], [2.08, 2.64, 35.16], [4.33, 4.32, 34.76], [4.21, 2.05, 34.59], [3.27, 2.89, 33.31], [2.1, 4.83, 33.14], [1.07, 2.3, 32.72], [4.22, 4.23, 32.57], [3.3, 5.08, 31.3], [3.18, 2.82, 31.09], [1.09, 4.48, 30.73], [0.99, 2.24, 30.51], [4.34, 3.08, 29.25], [3.25, 5.05, 29.13], [2.13, 2.54, 28.62], [1.05, 4.4, 28.52], [2.08, 0.49, 39.35], [3.2, 10.87, 39.13], [5.45, 12.54, 38.78], [0.97, 10.25, 38.77], [4.41, 11.1, 37.37], [2.05, 0.45, 37.18], [2.2, 10.52, 36.81], [5.35, 12.45, 36.62], [3.25, 0.71, 35.33], [4.3, 11.02, 35.16], [1.05, 0.13, 34.76], [2.11, 10.44, 34.59], [1.17, 11.28, 33.31], [3.16, 0.63, 33.12], [3.3, 10.7, 32.72], [2.13, 12.62, 32.53], [4.34, 0.89, 31.25], [1.1, 11.2, 31.05], [2.13, 0.3, 30.64], [3.23, 10.61, 30.53], [2.34, 11.4, 29.22], [4.28, 0.86, 29.04], [4.39, 10.8, 28.67], [2.1, 0.16, 28.27], [4.3, 8.88, 39.35], [4.25, 6.68, 39.13], [2.17, 8.34, 38.78], [2.02, 6.06, 38.77], [1.14, 6.91, 37.37], [4.27, 8.84, 37.18], [3.25, 6.32, 36.81], [2.08, 8.25, 36.62], [1.15, 9.1, 35.33], [1.03, 6.83, 35.16], [3.28, 8.51, 34.76], [3.16, 6.24, 34.59], [2.22, 7.08, 33.31], [1.07, 9.02, 33.12], [4.36, 6.49, 32.75], [3.19, 8.43, 32.56], [2.27, 9.27, 31.27], [2.15, 7.02, 31.1], [4.39, 8.68, 30.71], [4.25, 6.42, 30.58], [3.34, 7.28, 29.26], [2.2, 9.18, 29.04], [1.14, 6.64, 28.8], [4.34, 8.58, 28.46]], "largest_force_eV_per_A": 0.046}, "notes_on_the_results": {"warnings": ["The joined cell has rearranged, moving an atom of O in KBrO₃ by 3.1 Å, and another search could end elsewhere.", "The crystals have begun to react or mix, and the values include that. These atoms have lost at least half of their shortest bonds to their own crystal, and are bonded to the other: 2 Br of KBrO₃ (from O to V) and 4 O of KBrO₃ (from Br to B)."]}, "run_times": ["structure search with the learned potential PET-MAD and D3 (142 atoms): 490 s on 16 vCPUs (AMD EPYC).", "r²SCAN+rVV10 potentials and edges of a bulk crystal in our DFT code (5 atoms): 6 s on 16 vCPUs (AMD EPYC).", "HSE06 band edges of a bulk crystal in our DFT code (5 atoms): 13 s on 16 vCPUs (AMD EPYC).", "r²SCAN+rVV10 relaxation of a slab in our DFT code, 3 runs (70 to 142 atoms): 48 to 842 s each on 16 vCPUs (AMD EPYC, Intel Xeon).", "r²SCAN+rVV10 single point of a slab in our DFT code, 3 runs (70 to 142 atoms): 68 to 501 s each on 16 vCPUs (Intel Xeon)."]}